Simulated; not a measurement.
{"series": "Reactions with SiHCl in the gas: insertion, at a precursor's F", "what_changes": "the precursor, which may be a fragment of one or the product of its earlier exchanges, and may never have been made", "about": "These values are gathered from the members' own records, and the series may have further members that aren't given here. A pair of members is compared in the methods that have both. The methods disagree on it if two put it in opposite orders, each by more than any stated margin, and it's otherwise too close to tell if one is within that margin. Signs are counted likewise. A percentage is null where the mean size is within the margin. Agreement between methods doesn't show that they're right.", "quantities": [{"quantity": "the reaction's enthalpy at 298 K, in kJ/mol", "methods_and_checks": ["Single points in def2-TZVPD in PySCF, on ωB97X-D3(BJ) structures (or in a few cases ωB97X-V's) that the learned potential OrbMol-v2 proposed, with harmonic thermal terms. Each is one reaction of free molecules in the gas, which was listed by rule, and the pair may react faster in another way. Against measurements on small molecules, ωB97M-V missed three of our five marks. Its reaction enthalpies are off by 7 kJ/mol on average (8%) in 27 cases with no transition metal, which passed, and by 20 (24%) in 14 with one, which missed. Its 16 rates of abstraction are off threefold on average, which passed. Its 12 other rates are off twentyfold, and their changes between like cases by 106%, which missed. The worst are its only two of transition metals: Ti(NMe2)4 with NH3 is ten million times too slow, for no known reason, and Fe(CO)4 with H2, which changes spin, 20,000 times too fast. Its 20 activation energies are off by 7 kJ/mol (42%), which missed. In that order CCSD(T), which lacks that Ti case, is off by 6%, 16%, elevenfold, eightfold and 21%. Four more cases have no calculated rate. Nearly all the rates are of silanes and germanes, and none is of Mo, W, Ru, Rh or Ir, nor of an exchange between centres, a silylation, an addition to an oxo or a transfer of O."], "members": [{"member": "AlF3 + SiHCl → Al(SiHClF)F2", "note": "Its own record has doubts.", "ωB97M-V": -138.5, "PW6B95-D3(BJ)": -150.3, "PBE0-D3(BJ)": -164.1, "r²SCAN-D4": -163.7}, {"member": "GaF3 + SiHCl → Ga(SiHClF)F2", "note": "Its own record has doubts.", "ωB97M-V": -270.4, "PW6B95-D3(BJ)": -278.0, "PBE0-D3(BJ)": -287.4, "r²SCAN-D4": -294.5}, {"member": "HfF4 + SiHCl → Hf(SiHClF)F3", "note": "Its own record has doubts.", "ωB97M-V": -92.9, "PW6B95-D3(BJ)": -103.2, "PBE0-D3(BJ)": -109.1, "r²SCAN-D4": -113.5}, {"member": "InF3 + SiHCl → In(SiHClF)F2", "note": "Its own record has doubts.", "ωB97M-V": -318.8, "PW6B95-D3(BJ)": -328.3, "PBE0-D3(BJ)": -337.2, "r²SCAN-D4": -343.5}, {"member": "NbF5 + SiHCl → Nb(SiHClF)F4", "note": "Its own record has doubts.", "ωB97M-V": -155.9, "PW6B95-D3(BJ)": -166.3, "PBE0-D3(BJ)": -172.9, "r²SCAN-D4": -171.3}, {"member": "SiF4 + SiHCl → SiHClFSiF3", "note": "Its own record has doubts.", "ωB97M-V": -146.3, "PW6B95-D3(BJ)": -156.7, "PBE0-D3(BJ)": -170.6, "r²SCAN-D4": -172.3}, {"member": "TaF5 + SiHCl → Ta(SiHClF)F4", "note": "Its own record has doubts.", "ωB97M-V": -135.1, "PW6B95-D3(BJ)": -146.0, "PBE0-D3(BJ)": -154.7, "r²SCAN-D4": -155.2}, {"member": "TiF4 + SiHCl → Ti(SiHClF)F3", "note": "Its own record has doubts.", "ωB97M-V": -117.7, "PW6B95-D3(BJ)": -125.6, "PBE0-D3(BJ)": -131.7, "r²SCAN-D4": -129.4}, {"member": "WF6 + SiHCl → W(SiHClF)F5", "note": "Its own record has doubts.", "ωB97M-V": -157.1, "PW6B95-D3(BJ)": -166.5, "PBE0-D3(BJ)": -171.1, "r²SCAN-D4": -166.9}, {"member": "WOF4 + SiHCl → WO(SiHClF)F3", "note": "Its own record has doubts.", "ωB97M-V": -187.5, "PW6B95-D3(BJ)": -194.4, "PBE0-D3(BJ)": -202.2, "r²SCAN-D4": -199.5}], "agreement": {"margin": 4.0, "all methods": {"on_each_member's_sign": {"agree": 10, "disagree": 0}, "on_each_pair's_order": {"agree": 40, "disagree": 1, "too_close_to_tell": 4}}, "PW6B95-D3(BJ) against ωB97M-V": {"on_each_member's_sign": {"agree": 10, "disagree": 0}, "on_each_pair's_order": {"agree": 43, "disagree": 0, "too_close_to_tell": 2}, "mean_difference": -9.51, "mean_absolute_difference_as_percent_of_the_mean_size": 5.5, "mean_absolute_difference_in_changes_between_members_as_percent_of_their_mean_size": 2.4}, "PBE0-D3(BJ) against ωB97M-V": {"on_each_member's_sign": {"agree": 10, "disagree": 0}, "on_each_pair's_order": {"agree": 41, "disagree": 0, "too_close_to_tell": 4}, "mean_difference": -18.1, "mean_absolute_difference_as_percent_of_the_mean_size": 10.5, "mean_absolute_difference_in_changes_between_members_as_percent_of_their_mean_size": 6.1}, "r²SCAN-D4 against ωB97M-V": {"on_each_member's_sign": {"agree": 10, "disagree": 0}, "on_each_pair's_order": {"agree": 40, "disagree": 1, "too_close_to_tell": 4}, "mean_difference": -19.0, "mean_absolute_difference_as_percent_of_the_mean_size": 11.0, "mean_absolute_difference_in_changes_between_members_as_percent_of_their_mean_size": 9.6}}}, {"quantity": "the enthalpy of the fastest path's highest saddle over the free reactants at 298 K, in kJ/mol", "methods_and_checks": ["Single points in def2-TZVPD in PySCF, on ωB97X-D3(BJ) structures (or in a few cases ωB97X-V's) that the learned potential OrbMol-v2 proposed, with harmonic thermal terms. Each is one reaction of free molecules in the gas, which was listed by rule, and the pair may react faster in another way. Against measurements on small molecules, ωB97M-V missed three of our five marks. Its reaction enthalpies are off by 7 kJ/mol on average (8%) in 27 cases with no transition metal, which passed, and by 20 (24%) in 14 with one, which missed. Its 16 rates of abstraction are off threefold on average, which passed. Its 12 other rates are off twentyfold, and their changes between like cases by 106%, which missed. The worst are its only two of transition metals: Ti(NMe2)4 with NH3 is ten million times too slow, for no known reason, and Fe(CO)4 with H2, which changes spin, 20,000 times too fast. Its 20 activation energies are off by 7 kJ/mol (42%), which missed. In that order CCSD(T), which lacks that Ti case, is off by 6%, 16%, elevenfold, eightfold and 21%. Four more cases have no calculated rate. Nearly all the rates are of silanes and germanes, and none is of Mo, W, Ru, Rh or Ir, nor of an exchange between centres, a silylation, an addition to an oxo or a transfer of O."], "members": [{"member": "AlF3 + SiHCl → Al(SiHClF)F2", "note": "Its own record has doubts.", "ωB97M-V": -70.3, "PW6B95-D3(BJ)": -79.1, "PBE0-D3(BJ)": -84.9, "r²SCAN-D4": -86.7}, {"member": "HfF4 + SiHCl → Hf(SiHClF)F3", "note": "Its own record has doubts.", "ωB97M-V": -73.3, "PW6B95-D3(BJ)": -82.9, "PBE0-D3(BJ)": -89.5, "r²SCAN-D4": -94.6}, {"member": "SiF4 + SiHCl → SiHClFSiF3", "note": "Its own record has doubts.", "ωB97M-V": 34.8, "PW6B95-D3(BJ)": 27.1, "PBE0-D3(BJ)": 21.9, "r²SCAN-D4": 15.3}, {"member": "WF6 + SiHCl → W(SiHClF)F5", "note": "Its own record has doubts.", "ωB97M-V": 26.8, "PW6B95-D3(BJ)": 17.2, "PBE0-D3(BJ)": 18.0, "r²SCAN-D4": 11.7}], "agreement": {"margin": 4.0, "all methods": {"on_each_member's_sign": {"agree": 4, "disagree": 0}, "on_each_pair's_order": {"agree": 4, "disagree": 0, "too_close_to_tell": 2}}, "PW6B95-D3(BJ) against ωB97M-V": {"on_each_member's_sign": {"agree": 4, "disagree": 0}, "on_each_pair's_order": {"agree": 5, "disagree": 0, "too_close_to_tell": 1}, "mean_difference": -8.93, "mean_absolute_difference_as_percent_of_the_mean_size": 17.4, "mean_absolute_difference_in_changes_between_members_as_percent_of_their_mean_size": 1.5}, "PBE0-D3(BJ) against ωB97M-V": {"on_each_member's_sign": {"agree": 4, "disagree": 0}, "on_each_pair's_order": {"agree": 4, "disagree": 0, "too_close_to_tell": 2}, "mean_difference": -13.1, "mean_absolute_difference_as_percent_of_the_mean_size": 25.6, "mean_absolute_difference_in_changes_between_members_as_percent_of_their_mean_size": 5.7}, "r²SCAN-D4 against ωB97M-V": {"on_each_member's_sign": {"agree": 4, "disagree": 0}, "on_each_pair's_order": {"agree": 4, "disagree": 0, "too_close_to_tell": 2}, "mean_difference": -18.1, "mean_absolute_difference_as_percent_of_the_mean_size": 35.2, "mean_absolute_difference_in_changes_between_members_as_percent_of_their_mean_size": 5.1}}}]}